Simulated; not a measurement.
{"property": "nucleation of a metal on a surface: a small cluster", "metal": "Co", "atoms": 2, "substrate": "Si(100)-(2×1), with one Cl on each dimer atom", "series": ["Co clusters on Si(100)-(2×1), with one Cl on each dimer atom, by the number of atoms", "Clusters of 2 atoms on Si(100)-(2×1), with one Cl on each dimer atom, by the metal", "Clusters of 2 Co atoms, by the substrate"], "slab": "The slab was cut from the bulk crystal, with 7 atomic layers and an H-capped back. The lowest 2 layers and their H are held. Its cell has 80 atoms.", "method": "Plane-wave PAW DFT, with a dipole correction, a 2×2 k-mesh shifted off Γ and 0.03 eV of Gaussian smearing, from which the energies are extrapolated to none. r²SCAN+rVV10 (cutoff 510 eV) chose the structures. PBEsol (510 eV) and rev-vdW-DF2 (510 eV) relaxed those again wherever they give a value, with no wider search. All are on r²SCAN+rVV10's lattice. HSE06+D3(BJ) (510 eV) gives single points on r²SCAN+rVV10's structures. In the DFT code each final energy had a search for lower electronic states with collinear spins, which doesn't try every magnetic order. There is no spin–orbit, zero-point or thermal term, and no vibrations were calculated. The free atom is in each method's lowest state, which needn't be the real atom's.", "search": "The learned potentials PET-MAD-S v1.6.0 and PET-OMat-S v1.0.0 (with D3) and a third one relaxed 486 random, grown and altered starts, some of them as deep as the lone adatom, and any that split or came within 4.3 Å of its periodic image was dropped. r²SCAN+rVV10 at 450 eV on a 1×1 k-mesh shifted off Γ began to relax 17 of their low structures, and went on with 3, of which 2 had the full settings. A potential also chose some of the relaxations' steps, but every structure here ends on DFT's own forces (at most 0.06 eV/Å, or 0.08 in the other relaxed methods). HSE06+D3(BJ)'s values for the lone adatom are from another structure, which another search had chosen, and which is 0.18 eV lower in that method. HSE06+D3(BJ)'s values for the lowest cluster of 2 are from another structure, which another search had chosen, and which is 0.20 eV lower in that method. The lone adatom was relaxed from a structure that another search had found.", "definitions": "On the learned potentials most of this metal's clusters break bonds of this surface, so flat and heaped ones aren't compared. The energies are of the lowest structure that was met by relaxing clusters onto the surface, and include any reaction, so the binding against free atoms is only a lower bound. A positive binding is a gain.", "known_errors": "This method missed our own marks against measurements. In r²SCAN+rVV10, dimers' binding on metals had a median error of 47% (0.09 eV; always guessing the measured median gives 34%), too strong in 6 of 14, with the right sign in 10 of 11 changes over 0.1 eV. Lone atoms' binding, nearly all on metals, had a median error of 26% (0.53 eV; always guessing the measured median gives 15%), too strong in 21 of 26, with the right sign in 48 of 62 changes over 0.1 eV. Whether the flat cluster of six is the lower gave the observed wetting in 50 of 59 pairs, and wrongly said 'wets' in 9 and 'does not wet' in 0, while guessing that metals alone are wetted gets 50. No nitride, silica or passivated face was among these. A search of twice the effort from another seed, on 5 random pairs of this sort, ended over 0.1 eV lower for 3 of 10 structures and as much higher for 1 (by at most 0.6 eV, or 4% of that one's binding against free atoms).", "doubts": ["Some of these results are doubtful; see the notes after them."], "energies_eV": {"binding per atom, against lone adatoms": {"r²SCAN+rVV10": 0.3, "PBEsol": 0.06, "rev-vdW-DF2": 0.13, "HSE06+D3(BJ)": 0.04}, "energy per atom over the bulk metal": {"r²SCAN+rVV10": 1.11, "PBEsol": 0.68, "rev-vdW-DF2": 1.01}, "binding per atom, against free atoms": {"r²SCAN+rVV10": 3.78, "PBEsol": 5.14, "rev-vdW-DF2": 4.16, "HSE06+D3(BJ)": 2.5}}, "agreement_on_the_sign": {"binding per atom, against lone adatoms": "too close to tell, as a value is within 0.04 eV of zero"}, "structures_in_r²SCAN+rVV10": {"surface_cell_ang": [[10.87, 0.0], [0.0, 10.87]], "lowest": {"shape": "a line", "distances_between_neighbours_ang": [2.44], "each_atom's_nearest_in_the_slab_ang": ["Si 2.18, Si 2.23, Si 2.23, Si 2.26, Si 2.27", "Si 2.23, Si 2.24, Si 2.24, Si 2.42, Si 2.53, Si 2.53"], "heights_over_the_clean_slab's_highest_atom_but_H_ang": [-2.38, -3.38], "slab_bonds_parted": {"Si–Si": 1}, "largest_move_of_a_slab_atom_but_H_ang": 0.4, "bader_charge_e": -0.97, "atoms'_Hirshfeld_moments_muB": [0.2, 1.2], "moment_of_the_cell_muB": 2.0, "highest_filled_and_lowest_empty_level_on_the_mesh_from_the_vacuum_eV": [-5.77, -5.11], "binding_within_the_cluster_lifted_off_and_frozen_eV": 1.83, "binding_of_that_frozen_cluster_to_the_slab_eV": 5.74, "distance_to_its_periodic_image_ang": 9.5, "atoms_from_its_middle_ang": ["Co -0.79 -0.79 0.50", "Co 0.79 0.79 -0.50"], "nearest_slab_atoms_ang": ["Si -0.71 -0.71 -1.67", "Si -2.25 0.77 -0.14", "Si 0.77 -2.25 -0.14", "Si 2.09 2.09 -1.77", "Si -0.53 1.69 1.06", "Si 1.69 -0.53 1.06", "Si -2.95 -1.14 1.07", "Si -1.14 -2.95 1.07", "Si 3.30 0.68 -0.21", "Si 0.68 3.30 -0.21", "Si 0.66 0.66 -3.04"]}}, "states_in_HSE06+D3(BJ)": {"lowest": {"moment_of_the_cell_muB": 2.0, "highest_filled_and_lowest_empty_level_on_the_mesh_from_the_vacuum_eV": [-5.73, -4.43]}, "clean slab": {"band_edges_from_the_vacuum_on_a_2x2_mesh_through_Gamma_eV": [-6.49, -4.8]}}, "lone_adatom": {"binding_against_the_free_atom_eV": {"r²SCAN+rVV10": 3.48, "PBEsol": 5.07, "rev-vdW-DF2": 4.04, "HSE06+D3(BJ)": 2.46}, "in_r²SCAN+rVV10": {"each_atom's_nearest_in_the_slab_ang": ["Si 2.23, Si 2.23, Si 2.32, Si 2.32, Si 2.32, Si 2.32"], "heights_over_the_clean_slab's_highest_atom_but_H_ang": [-2.15], "largest_move_of_a_slab_atom_but_H_ang": 0.2, "bader_charge_e": -0.31, "atoms'_Hirshfeld_moments_muB": [0.9], "moment_of_the_cell_muB": 1.0, "highest_filled_and_lowest_empty_level_on_the_mesh_from_the_vacuum_eV": [-5.62, -5.07]}}, "free_atom's_unpaired_electrons": {"r²SCAN+rVV10": 3.0, "PBEsol": 3.0, "rev-vdW-DF2": 3.0, "HSE06+D3(BJ)": 3.0}, "bulk_metal_cohesive_energy_eV": {"r²SCAN+rVV10": 4.89, "PBEsol": 5.82, "rev-vdW-DF2": 5.17}, "fcc_Co_over_the_hcp_that_is_the_reference_eV": {"r²SCAN+rVV10": -0.04, "PBEsol": 0.02, "rev-vdW-DF2": 0.02}, "clean_slab_in_r²SCAN+rVV10": {"band_edges_from_the_vacuum_on_a_2x2_mesh_through_Gamma_eV": [-6.15, -4.9]}, "notes_on_the_results": {"doubts": ["The lone adatom lies 2.1 Å below the slab's highest atom but H, and so in the surface or a hollow of it.", "An atom of the lowest cluster lies 3.4 Å below the slab's highest atom but H, and so in the surface or a hollow of it.", "The cluster that the energies use lies wholly beneath the slab's top layer, so they say nothing of how the metal binds to this surface or wets it.", "On the learned potentials, bonds of the slab parted under 91% of the clusters of four that were let down on it. Such structures are many, so a lower one may well have been missed, for the lone adatom too.", "The program questioned the state or energy of the lowest cluster in HSE06+D3(BJ) (dispersion_reference_change)."]}, "run_times": ["relaxations with a learned potential, and not DFT, 3 runs (81 to 82 atoms): 7 to 13 s each on one shared H100.", "search for a cluster's structures on the learned potential PET-MAD-S v1.6.0, 2 runs (81 to 82 atoms): 238 to 765 s each on 8 vCPUs (AMD EPYC, Intel Xeon).", "search for a cluster's structures on the learned potential PET-OMat-S v1.0.0, 2 runs (81 to 82 atoms): 290 to 374 s each on 8 vCPUs (AMD EPYC, Intel Xeon).", "r²SCAN+rVV10 points of a first look at a cluster, in the DFT code, 11 runs (81 to 82 atoms): 11 to 22 s each on one H100.", "r²SCAN+rVV10 points of a first look at a cluster (first steps chosen on PET-MAD-S v1.6.0, corrected to them), in the DFT code, 7 runs (81 to 82 atoms): 17 to 32 s each on one H100.", "r²SCAN+rVV10 points of a first look at a cluster (first steps chosen on PET-OMat-S v1.0.0, corrected to them), in the DFT code, 7 runs (81 to 82 atoms): 17 to 23 s each on one H100.", "r²SCAN+rVV10 points that relax a cluster (first steps chosen on PET-MAD-S v1.6.0, corrected to them), in the DFT code, 3 runs (81 to 82 atoms): 16 to 21 s each on one H100.", "r²SCAN+rVV10 points that relax a cluster, with the search for lower states (first steps chosen on PET-MAD-S v1.6.0, corrected to them), in the DFT code, 3 runs (81 to 82 atoms): 28 to 31 s each on one H100.", "search for a cluster's structures at the lone adatom's depth, on the learned potential PET-MAD-S v1.6.0, 3 runs (82 atoms): 60 to 138 s each on 16 vCPUs (AMD EPYC).", "search for a cluster's structures at the lone adatom's depth, on the learned potential PET-OMat-S v1.0.0, 3 runs (82 atoms): 45 to 93 s each on 16 vCPUs (AMD EPYC, Intel Xeon).", "r²SCAN+rVV10 points that relax a cluster (first steps chosen on PET-OMat-S v1.0.0, corrected to them), in the DFT code (82 atoms): 17 s on one H100.", "PBEsol points that relax a cluster, with the search for lower states (first steps chosen on PET-MAD-S v1.6.0, corrected to them), in the DFT code, 2 runs (81 to 82 atoms): 22 to 25 s each on one H100.", "rev-vdW-DF2 points that relax a cluster, with the search for lower states (first steps chosen on PET-MAD-S v1.6.0, corrected to them), in the DFT code, 2 runs (81 to 82 atoms): 26 to 29 s each on one H100.", "HSE06+D3(BJ) single point of a cluster on its slab, with the search for lower states, in the DFT code, 3 runs (81 to 82 atoms): 31 to 69 s each on one H100.", "r²SCAN+rVV10 single points of a cluster lifted off its slab, with the search for lower states, in the DFT code (2 atoms): 42 s on one H100.", "r²SCAN+rVV10 points that relax a cluster, with the search for lower states, in the DFT code, 3 runs (81 to 82 atoms): 29 to 55 s each on one H100.", "r²SCAN+rVV10 relaxation of a clean slab (80 atoms): 126 s on 16 vCPUs (Intel Xeon).", "test of whether clusters break a slab's bonds, on the learned potential PET-MAD-S v1.6.0 (84 atoms): 263 s on 4 vCPUs (AMD EPYC).", "test of whether clusters break a slab's bonds, on the learned potential PET-OMat-S v1.0.0 (84 atoms): 224 s on 4 vCPUs (AMD EPYC).", "drawing of a cluster's random starts, 5 runs (81 to 83 atoms): 2 to 3 s each on 4 vCPUs (AMD EPYC, Intel Xeon).", "PBEsol relaxation of a clean slab, 2 runs (80 atoms): 32 to 196 s each on 16 vCPUs (Intel Xeon, Intel Xeon 6975P-C).", "rev-vdW-DF2 relaxation of a clean slab, 2 runs (80 atoms): 44 to 143 s each on 16 vCPUs (AMD EPYC 9755, Intel Xeon).", "PBEsol points that relax a cluster, with the search for lower states, in the DFT code (81 atoms): 26 s on one H100.", "rev-vdW-DF2 points that relax a cluster, with the search for lower states, in the DFT code (81 atoms): 31 s on one H100.", "r²SCAN+rVV10 single point of a clean slab, with the search for lower states, in the DFT code (80 atoms): 89 s on 16 vCPUs (Intel Xeon 6975P-C).", "r²SCAN+rVV10 states of a free atom in the DFT code (1 atoms): 152 s on 8 vCPUs (AMD EPYC).", "r²SCAN+rVV10 relaxation of a bulk metal in the DFT code, 2 runs (1 to 2 atoms): 13 to 14 s each on 8 vCPUs (AMD EPYC).", "r²SCAN+rVV10 single point of a clean slab, for its band edges, in the DFT code (80 atoms): 20 s on 32 vCPUs (AMD EPYC).", "PBEsol single point of a clean slab, with the search for lower states, in the DFT code (80 atoms): 74 s on 16 vCPUs (Intel Xeon).", "PBEsol states of a free atom in the DFT code (1 atoms): 52 s on 8 vCPUs (AMD EPYC).", "PBEsol relaxation of a bulk metal in the DFT code, 2 runs (1 to 2 atoms): 7 to 13 s each on 8 vCPUs (AMD EPYC).", "rev-vdW-DF2 single point of a clean slab, with the search for lower states, in the DFT code (80 atoms): 73 s on 16 vCPUs (AMD EPYC).", "rev-vdW-DF2 states of a free atom in the DFT code (1 atoms): 67 s on 8 vCPUs (AMD EPYC).", "rev-vdW-DF2 relaxation of a bulk metal in the DFT code, 2 runs (1 to 2 atoms): 10 to 15 s each on 8 vCPUs (AMD EPYC).", "HSE06+D3(BJ) single point of a clean slab, with the search for lower states, in the DFT code (80 atoms): 301 s on 32 vCPUs (AMD EPYC).", "HSE06+D3(BJ) states of a free atom in the DFT code (1 atoms): 136 s on 8 vCPUs (AMD EPYC).", "HSE06+D3(BJ) single point of a clean slab, for its band edges, in the DFT code (80 atoms): 39 s on 32 vCPUs (AMD EPYC 9755)."]}